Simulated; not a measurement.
{"film": "amorphous Ga–Zn oxide (Ga:Zn = 2:1)", "defect": "an added N₂ molecule", "series": "N₂ molecules in amorphous Ga–Zn oxide (Ga:Zn = 2:1), from site to site", "method": "Plane-wave PAW DFT in our DFT code, at the one k-point (¼, ¼, ¼) and at the film's own fixed lattice. r²SCAN found the structures, with the middle of a smooth cutoff at 330 eV in the searches and then at 540 eV. HSE06, DD-PBE0 and HISS are single points at those structures, at 510 eV. DD-PBE0 has 1/ε∞ = 0.313 of exact exchange, by the film's calculated ε∞, and HISS is a double range-separated hybrid. An even number of electrons was relaxed without spin, and then tested for a lower magnetic state in r²SCAN, but not in the hybrids. \"HSE06, relaxed\" is no single point, but has each structure converged again in HSE06. At each charge DFT relaxed starting structures about the site. Where a first round of those gave a form of the wanted sort, with an even number of electrons, a learned potential proposed more. The lowest form of that sort was taken, which needn't be the lowest in the cell. Where hops were searched, it then settled, step by step, into any lower minimum that it reaches with its charge kept, either over less than 0.2 eV or, if that minimum is no hop away, by a way no higher than its lowest hop. The film wasn't annealed about it. Only whole, neutral N₂ was searched. The first starts lay within about 3.5 Å of the chosen O, and were followed wherever they relaxed to. No dispersion correction was added, which would lower a molecule's energy in the film. Its turning and rattling are treated as harmonic vibrations, which is crude in a wide void. A hop moves the defect by over 1.5 Å, or changes which anions are bonded to each other. It keeps its charge all the way, and in r²SCAN has a barrier back of at least 0.15 eV. Ways on which the charge leaves for a band weren't aimed at, and don't count. A hop may only cross the void that it's in, and leaving that can take several times as much, so the lowest doesn't show how mobile it is. It starts beside its cell's widest void, so the barriers to leaving that are probably higher than those between narrower places. A hop's barrier is r²SCAN's highest saddle over the start, with no zero-point energy or correction for images. Where it has several, those within 0.1 eV of that one were tested too, and some lower ones, as where its prefactor is large. Its rate adds the waiting time over any of them that lengthens the wait by a quarter or more in some method. An untested one may still be the slowest. A rate is along that one way, and counts no time in any minimum but the start. A hop's end may fall further. A single hop may be undone, so these aren't the activation energies of diffusion. Climbing-image nudged elastic bands (NEBs) ran towards the likeliest neighbouring minima. A saddle was sought at each hump, and any that converged was relaxed down both sides, until saddles, or NEBs with no hump, joined the two ends, or a few rounds had run. The lowest hops found are given, with each sort of end in turn. Rates are from harmonic transition-state theory with quantum modes and no thermal expansion, times Skodje and Truhlar's tunnelling factor for a parabolic barrier. A prefactor is one saddle's rate divided by exp(−barrier/kT), so it includes the zero-point energy, which the barrier leaves out. Every method's rate has r²SCAN's prefactor, in which any other mode within 15 cm⁻¹ of zero counts as 15. The modes are the whole cell's, at the lower cutoff. Structures and charges are r²SCAN's. A way that was still unjoined after a few rounds of NEBs was dropped, unless those put it under every joined hop, in which case more were run. In, Ga and Zn count as bonded to O, F or N within 2.65, 2.35 and 2.5 Å, and to Cl within 0.35 more. Two anions are bonded within 2.1 Å, or 2.3 with Cl. A metal's count of O leaves out an added O₂. Its bond to O is broken or made if it passes that length by 0.15 Å on both sides.", "film's_making": "The film is modelled by 8 cubic, periodic and stoichiometric cells of 168 atoms, with no surface and no hydrogen of their own. A learned potential cooled each from a melt, at 10 K/ps from 1,900 to 700 K, at no pressure. r²SCAN relaxed the cells to zero pressure, though a cube keeps a shear stress of about 1 GPa, and aged them: it put a vacancy (neutral, and +2) or a proton at each O, or a hydride beside each metal atom, relaxed, undid that and relaxed again, and kept any form that was over 0.04 eV lower with no O–O or metal–metal bond. A wider search can still find lower ones. A sputtered or ALD film isn't made so, and its structure may differ.", "known_errors": "At 14 sites of seven such defects in two compositions, r²SCAN's search was repeated with about twice the starts and paths. Two, of F and Cl in an O's place, found lower starts and hadn't ended. Of the others' 14 lowest barriers, eight stayed within 0.05 eV, and six fell, by 3 to 23%, so a lower hop is often missed. Converged again in cells four times as large, in r²SCAN at the lower cutoff, 13 barriers moved by 0.06 eV (root mean square; 4% of their mean), and one of them by about 20%. Another, which moves 26 atoms, didn't converge there. At the same structures, 94 r²SCAN barriers, none of them O₂'s, differed in VASP by 0.05 eV (root mean square; 4% of their mean), and the oxide ion's by 9%. Against the RPA at the same structures, 131 barriers of F, Cl, N₂ and the oxide ion differed by 8% in r²SCAN, 4% in HSE06, 5% in DD-PBE0 and 14% in HISS (root mean squares, over their mean of 1.3 eV). These defects' prefactors weren't tested, and nor was the harmonic approximation.", "lab_check": "We know of no measured barrier or rate that is surely this defect's, so these values are unchecked.", "cell": {"atoms": "Ga48 Zn24 O96", "side_Å": 12.8, "film's_density_g/cm³": 5.08}, "site": "cell 4, site 164, an O that was chosen beside its cell's widest void", "charges": [{"charge": "0", "start": {"it_is": "an N₂ molecule", "bonds": ["N–N at 1.093 Å"], "its_anions": [{"atom": "N", "its_metals_(and_how_many_O_each_has)": "none", "Bader_charge_e": 0.01}, {"atom": "N", "its_metals_(and_how_many_O_each_has)": "none", "Bader_charge_e": -0.07}]}, "search": "12 relaxations at neighbouring places, 6 NEBs and 5 saddles, some of which may be the same", "hops": [{"hop": "N₂ moves to another place", "its_move_Å": 4.56, "saddles_on_the_way": 2, "film's_change": {"furthest_move": "N by 4.65 Å", "move_over_0.5_Å": "2 N, 2 O and 1 Zn"}, "saddle": {"its_unstable_mode_moves_most": "N", "bonds": ["N–N at 1.093 Å"], "its_anions": [{"atom": "N", "its_metals_(and_how_many_O_each_has)": "Zn at 2.49 Å (4 O)", "Bader_charge_e": -0.08}, {"atom": "N", "its_metals_(and_how_many_O_each_has)": "none", "Bader_charge_e": -0.03}], "atoms_within_3.5_Å_of_the_moving_N_xyz": "N 0.00 0.00 0.00; N 0.59 0.90 0.17; O -0.81 -1.54 1.71; Zn -2.02 -1.50 0.10; O -1.51 -1.16 -1.75; Ga -0.21 -0.04 2.58; O 0.37 1.48 -2.13; O 2.26 -0.81 -1.11; O -1.35 1.36 2.04; Ga -0.58 0.04 -2.78; O 1.59 0.49 2.52; Zn 2.36 1.21 -1.59; Ga 2.83 -1.91 0.24; Zn 2.27 2.09 1.58", "imaginary_wavenumber_cm⁻¹": 201}, "end": {"it_is": "an N₂ molecule", "bonds": ["N–N at 1.100 Å"], "its_anions": [{"atom": "N", "its_metals_(and_how_many_O_each_has)": "none", "Bader_charge_e": -0.09}, {"atom": "N", "its_metals_(and_how_many_O_each_has)": "none", "Bader_charge_e": -0.06}]}, "end_over_the_start_eV": {"r²SCAN": 1.34, "HSE06": 1.41, "DD-PBE0": 1.43, "HISS": 1.48, "HSE06, relaxed": 1.41}, "barrier_eV": {"r²SCAN": 1.75, "HSE06": 1.83, "DD-PBE0": 1.84, "HISS": 1.89, "HSE06, relaxed": 1.83}, "barrier's_range_across_methods": {"eV": 0.14, "percent_of_their_mean": 8}, "zero-point_change_eV": -0.01, "rates": {"100 °C": {"prefactor_THz": 2.7, "log10_of_the_rate_per_second": {"r²SCAN": -11.2, "HSE06": -12.3, "DD-PBE0": -12.5, "HISS": -13.1, "HSE06, relaxed": -12.3}, "range_in_decades": 1.9}, "250 °C": {"prefactor_THz": 2.5, "log10_of_the_rate_per_second": {"r²SCAN": -4.4, "HSE06": -5.3, "DD-PBE0": -5.4, "HISS": -5.8, "HSE06, relaxed": -5.2}, "range_in_decades": 1.4}, "400 °C": {"prefactor_THz": 2.5, "log10_of_the_rate_per_second": {"r²SCAN": -0.7, "HSE06": -1.3, "DD-PBE0": -1.4, "HISS": -1.8, "HSE06, relaxed": -1.3}, "range_in_decades": 1.1}}}], "barriers_of_the_other_hops_that_were_found,_in_r²SCAN_at_the_lower_cutoff_eV": [2.17, 3.01]}], "note_on_the_runs": "A run of rough relaxations has up to four, with the time of all and the steps of the longest.", "run_times": ["rough r²SCAN relaxations of a search, in our DFT code, 3 runs (170 atoms): 919 to 1,000 s each on 4 vCPUs (AMD EPYC).", "rough r²SCAN bands, with their saddles and descents, in our DFT code, 6 runs (170 atoms): 718 to 3,327 s each on 4 vCPUs (AMD EPYC, AMD EPYC 9755, Intel Xeon).", "r²SCAN saddle search and single point, in our DFT code (170 atoms): 411 s on 8 vCPUs (AMD EPYC 9755).", "single points in HSE06, DD-PBE0, HISS, with the search for lower states, in our DFT code, 2 runs (170 atoms): 44 to 55 s each on one H100.", "HSE06 saddle search and single point, in our DFT code (170 atoms): 35 s on one H100.", "r²SCAN relaxation and single point, in our DFT code (170 atoms): 309 s on 8 vCPUs (AMD EPYC 9755).", "HSE06 relaxation and single point, in our DFT code (170 atoms): 30 s on one H100.", "the whole cell's rough r²SCAN force constants, by finite differences, in our DFT code, 2 runs (170 atoms): 207 to 219 s each on one H100."]}